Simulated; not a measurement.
{"property": "local vibrational modes of a defect", "host": "Hf₀.₅Zr₀.₅O₂ in hafnia's polar orthorhombic form, with Hf and Zr in alternate (001) planes", "formula": "HfZrO4", "defect": "Ti on a site of Hf paired with an interstitial H", "symbol": "Ti_Hf–H_i", "charge": "-3", "space_group_of_the_host": "Pc", "series": ["Local modes of an interstitial H paired with another defect, in Hf₀.₅Zr₀.₅O₂ in hafnia's polar orthorhombic form, with Hf and Zr in alternate (001) planes", "Local modes of Ti_Hf–H_i in Hf₀.₅Zr₀.₅O₂ in hafnia's polar orthorhombic form, with Hf and Zr in alternate (001) planes, by charge", "Local modes of Ti_Hf–H_i(-3) across hosts"], "method": "Every value is calculated by DFT, and not measured, in the plane-wave PAW program VASP 6.6.1, and is in the meta-GGA r²SCAN unless it's under another method's name. The cell has 96 sites, on the lattice of r²SCAN in our DFT code, with one mean-value k-point, a cutoff of 500 eV and the PAW files H_GW, Hf_sv_GW, O_GW_new, Ti_sv_GW and Zr_sv_GW. Its charge has a uniform background, and its forces no correction for that. Each run began with a rough one in PBEsol, from neutral atoms, whose mismatch in charge can set off a BRMIX warning there. The form and spin that it starts from were the lowest at this charge in HSE06, in a search of many sites, shapes and spins in our DFT code, on an earlier build, in which this charge is stable for some Fermi levels. That leaves out states whose carrier spreads into the host's bands. Such a search misses a lower form in about 4% of cases. r²SCAN relaxed that start, and moved the light atom (H#1) by ±0.02 Å along three axes. The other force constants began as the perfect supercell's in r²SCAN, with guessed springs for new bonds. Those that a local mode needs were then calculated, by further moves along it, until at least 95% of it lay along calculated moves. That analysis is by our own code. To compare methods, the screened hybrid HSE06 and the GGAs PBEsol and RPBE were each set to relax the defect in that cell, and to move it there along the highest of those modes, up to three (only the highest of a degenerate set), allowing for a small change in their shape. All keep that one lattice. Each method's own would change its values. There is no dispersion term, spin–orbit coupling, temperature or zero-point expansion of the lattice.", "lab_check": "For modes of H, r²SCAN passed a check against 43 measured lines, mostly stretches, in Si, Ge, III–V and II–VI compounds and oxides. Taking the anharmonic fundamental where one is given, it was 3.3% off on average and 12% at worst, and its changes between defects in one host were 15% off, with the right sign in all 61 that were over 3%. Ten of those stretches have only a harmonic value, which was 5% too high on average. With the same anharmonic shifts, HSE06 was about 4% off (mostly too high), PBEsol 6% (mostly too low) and RPBE 3%. Over both H and heavier atoms, 45 isotope shifts were 4.6% off. Most of the measured lines were read in abstracts, reviews and tables, and no mode in a gap of the host's bands was among them.", "known_error": "In 95 defects in oxides, nitrides and other crystals with wide gaps, a cell of about twice this size changed local modes by 0.5% on average and 2.6% at most, but for one that relaxed otherwise. A 2×2×2 k-mesh changed those of about 120 defects by 0.2% on average and 3% at most. Harder PAW files at 950 eV changed 115 defects' modes by 0.5% on average and 7% at most. Moving every atom changed three defects' by at most 0.2%. A mode near a band's edge can count as local in one cell and not in another, and one can be missed if it's weakly localised, above all in a gap, or if it lies mostly on a displaced neighbour. Under 1,000 cm⁻¹ HSE06's values, which come from its forces, are now and then rough. ", "definitions": "A local mode here lies outside the perfect crystal's phonon bands (over 1% above their top, or in a gap and 2.5% clear of them), and has at least 30% of its kinetic energy on the light atoms and their neighbours. The defect's other atoms may have modes of their own, which are given apart, and only where they were calculated and lie over 2% above the bands. The point group is that of the atoms within about 3 Å of the defect, to 0.05 Å. Modes that it makes degenerate are given as one, at their mean, since the cell's shape and its k-points can split them, and can lower the point group too. Wavenumbers are harmonic unless they're called anharmonic, and are for each element's commonest isotope. Whether a mode shows in infrared absorption or Raman scattering isn't calculated. A light atom's force constants and own wavenumbers are with every other atom held, along its three principal axes, and aren't lines of a spectrum. Its quartiles are those of the wavenumbers among which its kinetic energy along that axis is shared once all atoms move. Inside the host's bands these are rough, since they rest mostly on the perfect crystal's force constants, and are no sharp lines. A small v is a vacancy.", "notes": ["In the run with a net spin of 0 μB the energy stopped changing before the density was self-consistent, so that energy is rough."], "structure_in_r²SCAN": {"shape": "One Ti lies on a 7-fold site of Hf, with 7 O at 2.15 to 2.38 Å and 1 H at 2.65 Å. One H lies between the sites, with 1 Hf at 1.96 Å, 1 Zr at 1.96 Å and 4 O at 2.14 to 2.32 Å. Those two atoms are 2.65 Å apart. Of the host's other atoms, these have drawn together: Zr–O from 3.23 to 2.36 Å.", "point_group": "C1", "atoms_Å": {"H#1": "0.000 0.000 0.000", "Zr#2": "0.189 0.201 1.940", "Hf#3": "-1.905 0.150 -0.441", "O#4": "-0.649 -1.126 -1.699", "O#5": "-0.954 1.785 0.808", "O#6": "-1.646 -0.749 1.416", "O#7": "1.820 1.235 0.737", "O#8": "1.072 -1.548 1.423", "Ti#9": "0.554 -2.547 -0.483"}, "largest_force_left_eV/Å": 0.009}, "electrons_in_r²SCAN": {"net_spin_μB": 2, "moments_in_the_atoms'_spheres_μB": {"Ti#9": 1.35}, "least_gap_within_one_spin_at_the_k_point_eV": 0.56, "energies_of_other_net_spins_above_it_unrelaxed_eV": {"0 μB, with every electron paired (opposed spins weren't tried, and may lie lower)": 1.08, "4 μB": 4.1}}, "top_of_the_host's_phonon_bands_in_r²SCAN": "784 cm⁻¹, from the force constants of a perfect cell of 144 sites. Those lack the long-range field of the longest longitudinal optical waves, which may lie higher, or in a gap. Without that field a gap among the optical bands can also close, and a mode in it then isn't listed.", "local_modes": [{"r²SCAN_wavenumber_cm⁻¹": 1546, "degeneracy": 1, "lies": "97% above the host's phonon bands", "shares_of_its_kinetic_energy": {"H#1": 0.98}, "moves_for_a_longest_of_1": {"H#1": "0.38 0.28 0.88"}, "changes_of_bonds_with_those_moves": {"H#1–Zr#2": -0.95, "H#1–Hf#3": 0.54, "H#1–O#4": 0.98, "H#1–O#5": -0.4, "H#1–O#6": -0.19, "H#1–O#7": -0.73, "H#1–O#8": -0.53}, "isotopes_in_r²SCAN": [{"change": "D in place of H at H#1", "wavenumber_cm⁻¹": 1104, "shift_cm⁻¹": -441.5, "ratio_of_H's_to_D's": 1.4}], "by_method_cm⁻¹": {"r²SCAN": 1546, "HSE06": 1538, "PBEsol": 1488, "RPBE": 1534}, "methods'_range_as_%_of_their_mean": 3.8}, {"r²SCAN_wavenumber_cm⁻¹": 1370, "degeneracy": 1, "lies": "75% above the host's phonon bands", "shares_of_its_kinetic_energy": {"H#1": 0.98}, "moves_for_a_longest_of_1": {"H#1": "0.91 -0.30 -0.29"}, "changes_of_bonds_with_those_moves": {"H#1–Zr#2": 0.23, "H#1–Hf#3": 0.84, "H#1–O#4": -0.12, "H#1–O#5": 0.78, "H#1–O#6": 0.75, "H#1–O#7": -0.47, "H#1–O#8": -0.45}, "isotopes_in_r²SCAN": [{"change": "D in place of H at H#1", "wavenumber_cm⁻¹": 983, "shift_cm⁻¹": -387.6, "ratio_of_H's_to_D's": 1.394}], "by_method_cm⁻¹": {"r²SCAN": 1370, "HSE06": 1372, "PBEsol": 1327, "RPBE": 1349}, "methods'_range_as_%_of_their_mean": 3.3}, {"r²SCAN_wavenumber_cm⁻¹": 1071, "degeneracy": 1, "lies": "37% above the host's phonon bands", "shares_of_its_kinetic_energy": {"H#1": 0.9, "O#5": 0.04, "O#6": 0.02}, "moves_for_a_longest_of_1": {"H#1": "0.19 0.91 -0.37", "O#5": "0.03 -0.03 -0.04"}, "changes_of_bonds_with_those_moves": {"H#1–Zr#2": 0.25, "H#1–O#4": 0.25, "H#1–O#5": -0.58, "H#1–O#6": 0.7, "H#1–O#7": -0.54, "H#1–O#8": 0.76}, "isotopes_in_r²SCAN": [{"change": "D in place of H at H#1", "no_value": "It then mixes with other modes, or no longer counts as local."}], "by_method_cm⁻¹": {"r²SCAN": 1071, "HSE06": 1077, "PBEsol": 1004, "RPBE": 1027}, "methods'_range_as_%_of_their_mean": 7.0}], "light_atoms_in_r²SCAN": [{"atom": "H#1", "neighbours_Å": {"Zr#2": 1.959, "Hf#3": 1.961, "O#4": 2.139, "O#5": 2.179, "O#6": 2.297, "O#7": 2.32, "O#8": 2.359}, "principal_axes": [{"axis": "-0.37 -0.27 -0.89", "force_constant_eV/Å²": 8.71, "own_wavenumber_cm⁻¹": 1533, "quartiles_cm⁻¹": [1550, 1550, 1550]}, {"axis": "0.91 -0.30 -0.29", "force_constant_eV/Å²": 6.82, "own_wavenumber_cm⁻¹": 1356, "quartiles_cm⁻¹": [1370, 1370, 1370]}, {"axis": "0.18 0.91 -0.36", "force_constant_eV/Å²": 3.91, "own_wavenumber_cm⁻¹": 1027, "quartiles_cm⁻¹": [1070, 1070, 1070]}], "harmonic_zero_point_energy_saved_by_D_meV": 70}], "bonds_by_method_Å": {"H#1–Zr#2": {"r²SCAN": 1.959, "HSE06": 1.966, "PBEsol": 1.971, "RPBE": 1.958}}, "host_crystal": {"primitive_cell_Å": ["0.0000 5.0511 0.0000", "-0.0077 0.0000 5.0781", "5.2654 0.0000 -0.0080"], "supercell_matrices": {"96 sites": [[0, 0, 2], [1, 2, 0], [-2, 0, 1]]}}, "run_times": ["r²SCAN relaxation, force constants and local modes, in VASP, in the small cell (97 atoms): 7,341 s on 16 vCPUs (AMD EPYC).", "HSE06 relaxation and displacements, in VASP, in the small cell (97 atoms): 35,787 s on 32 vCPUs (AMD EPYC).", "PBEsol relaxation and displacements, in VASP, in the small cell (97 atoms): 4,041 s on 16 vCPUs (Intel Xeon).", "RPBE relaxation and displacements, in VASP, in the small cell (97 atoms): 4,556 s on 16 vCPUs (Intel Xeon).", "r²SCAN single point at another spin, in VASP, in the small cell, 2 runs (97 atoms): 427 to 645 s each on 16 vCPUs (AMD EPYC, Intel Xeon)."]}